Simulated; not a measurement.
{"formula": "AlPTe4", "space_group": "P-42c", "property": "orbital make-up of the electronic states", "method": {"name": "r²SCAN+rVV10, with Löwdin's projections of the states", "program": "our DFT code", "known_error": "In our tests on 61 crystals, our DFT code and VASP agreed within 0.05 eV on a centre and 1 point on a share nine times in ten, but another choice of orbitals often changes a share by 10 to 60% of itself, and typically moves a centre by 0.1 eV, or by 0.3 for an early metal's d and 0.7 for a metal's p."}, "notes": ["Our DFT code projects the states on free atoms' orbitals, made orthogonal by Löwdin's method, and our own script averages over energy, so counts and shares are approximate.", "A shell's centre is the mean energy of the middle 80% of its filled states, over all its element's atoms, and its marks are the means around their 10% and 90% points. Its count includes its share of the bonds, so a formally empty shell has one too.", "Energies are from the valence-band top, and states are counted down to −17 eV. A shell may have gaps between its marks, so its centre is a mean and needn't be a level. Weight in a distant band can pull a mark far out, and the centre too.", "The shares of the highest filled and the lowest empty state are means over any states that are degenerate with them. Those within 0.3 eV can differ, since a flatter band nearby can outweigh that state.", "The rest of the states lies in shells that aren't named, such as most elements' outer s, or in no orbital, as between the atoms.", "These states are calculated without spin–orbit coupling, which would split Te 5p.", "The remaining notes are on the crystal's structure and ground state.", "Without spin–orbit coupling, a narrow gap in r²SCAN+rVV10 of a compound of Sb, Te, Hg or Tl can be too wide as well as too narrow."], "caution": "The crystal's structure or ground state is in some doubt; see the notes after the results.", "structure": {"cell": {"a": 6.741, "c": 9.166}, "sites": [["Al", "2a", 0, 0, 0.25], ["P", "2b", 0.5, 0, 0.25], ["Te", "8n", 0.1922, 0.2603, 0.5922]], "relaxed_in": "r²SCAN+rVV10", "starting_structure": "a guess, made by putting other elements into another crystal's structure, and relaxing or resizing it with learned potentials"}, "values": {"filled_shells": {"Al 3p": {"electrons_per_atom": 1.8, "centre_eV": -5.2, "lower_mark_eV": -12.1, "upper_mark_eV": -1.5}, "P 3p": {"electrons_per_atom": 3.3, "centre_eV": -4.72, "lower_mark_eV": -11.1, "upper_mark_eV": -1.4}, "Te 5s": {"electrons_per_atom": 1.8, "centre_eV": -10.61, "lower_mark_eV": -12.8, "upper_mark_eV": -5.5}, "Te 5p": {"electrons_per_atom": 4.2, "centre_eV": -2.37, "lower_mark_eV": -5.4, "upper_mark_eV": -0.6}}, "shares_within_0.3_eV_of_the_valence_band_top_percent": {"Te 5p": 88, "P 3p": 6, "Al 3p": 2, "Te 5s": 1, "the rest": 3}, "shares_within_0.3_eV_of_the_conduction_band_bottom_percent": {"Te 5p": 76, "P 3p": 2, "Al 3p": 1, "the rest": 21}, "shares_of_the_highest_filled_state_percent": {"Te 5p": 87, "P 3p": 6, "Al 3p": 4, "Te 5s": 1, "the rest": 2}, "shares_of_the_lowest_empty_state_percent": {"Te 5p": 78, "the rest": 22}}, "ground_state": {"method": "r²SCAN+rVV10", "program": "our DFT code", "energy_above_hull_meV_per_atom": 109, "magnetic_order": "none"}, "notes_on_the_results": {"notes": ["The remaining notes are on the crystal's structure and ground state.", "Learned potentials relaxed some other structures of this formula and put them higher, and DFT didn't calculate them, so one may still be lower."]}, "run_times": {"this_property": ["Our DFT code, r²SCAN+rVV10 single point with density of states (12 atoms, 100 k-points, 486-point k-mesh for the density of states): 36 s on 16 vCPUs (AMD EPYC)."]}}